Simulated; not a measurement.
{"formula": "ScTi2Ir9", "space_group": "P4/mmm", "property": "plasma frequency and Fermi velocity", "method": {"name": "r²SCAN", "program": "The DFT code and BoltzTraP2 26.3.1", "known_error": "In our tests on 28 metals, its plasma frequencies missed the measured ones by 13% in the median and were mostly too high, most of all in the magnets Fe and FeSn, at 1.7 and 2.6 times the measured."}, "notes": ["BoltzTraP2 interpolated the bands from 767 irreducible k-points. The sums over the Fermi surface are at 300 K, without spin–orbit coupling. The plasma frequency is Drude's, unscreened. All electrons are taken to have one mean free path λ, which isn't calculated. Correlations that make electrons heavier are left out."], "values": {"plasma_frequency_eV": 5.31, "rms_fermi_velocity_1e5_m_per_s": 4.2, "resistivity_times_mean_free_path_1e-16_ohm_m2": 8.17, "lowest_plasma_frequency_eV": 4.76, "highest_plasma_frequency_eV": 5.56, "resistivity_times_mean_free_path_along_best_axis_1e-16_ohm_m2": 7.37, "resistivity_times_mean_free_path_along_worst_axis_1e-16_ohm_m2": 10.4}, "structure": {"cell": {"a": 3.873, "c": 11.623}, "sites": [["Sc", "1a", 0, 0, 0], ["Ti", "2g", 0, 0, 0.3336], ["Ir", "1c", 0.5, 0.5, 0], ["Ir", "2e", 0, 0.5, 0.5], ["Ir", "2h", 0.5, 0.5, 0.3356], ["Ir", "4i", 0, 0.5, 0.173]], "relaxed_in": "r²SCAN", "starting_structure": "a guess, made by putting other elements into another crystal's structure, and relaxing or resizing it with learned potentials"}, "ground_state": {"method": "r²SCAN", "program": "dft", "energy_above_hull_meV_per_atom": 7, "magnetic_order": "none"}, "notes_on_the_results": {"notes": ["The plasma frequency is 5.56 eV in the ab plane and 4.76 along c, with a root mean square of 5.31. On their own k-mesh, these sums have 0.89 states per eV and atom at the Fermi level.", "The resistivity times λ is 7.37 × 10⁻¹⁶ Ω m² in the ab plane and 10.4 along c, with a harmonic mean of 8.17."]}, "run_times": {"this_property": ["r²SCAN single point with band energies (12 atoms, 256 k-points, bands at 56 k-points): 21 s on 4 vCPUs (AMD EPYC).", "r²SCAN single point with band energies, 6 runs (12 atoms, 256 k-points): from 15 s (bands at 126 k-points) to 34 s (bands at 767 k-points) on 16 vCPUs (AMD EPYC), summing to 2.3 min.", "BoltzTraP2, band interpolation and Boltzmann transport, 4 runs (12 atoms, 15 bands): from 5 s (56 irreducible k-points) to 12 s (767 irreducible k-points) on 4 vCPUs (Intel Xeon), summing to 31 s.", "Together these used 40 vCPU-minutes."]}}